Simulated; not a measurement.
{"material": "Pm-3m MgPd(110) on Cmcm InVO₄(001)", "family": "metals on semiconductors and insulators", "design": {"substrate": "InVO4", "film": "MgPd", "fit": 1}, "method": "One abrupt interface between two stoichiometric slabs in vacuum, at 0 K, with the film strained to the substrate. Indices are on the axes of each space group's standard setting. Each crystal was relaxed beforehand in r²SCAN+rVV10 in VASP. The learned potential PET-MAD ranked its faces and endings, and with D3 chose the arrangement, and but for magnetic metals and some other magnets set the film's thinning and inner displacements and each slab's far face, which DFT holds as they are. r²SCAN+rVV10 in our DFT code (PAW, 480 eV, dipole correction) relaxed up to 6 Å on each side of the interface, and the same atoms of each slab alone, for up to three pairs of endings. The values are those of the pair with the highest work of separation less the cost of its two cuts, which is the potential's less what the bare slabs gain in DFT. Band edges are those of the unstrained bulk crystals in HSE06, plus any spin–orbit shift from r²SCAN in VASP, lined up by the atoms' potentials in each slab's middle, and followed to the interface along any field there.", "check_against_measurements": {"summary": "The barriers were compared with published measurements on 249 pairs, whatever face was measured and with a pair's two barriers related by its measured gap, and were 0.45 eV off for electrons and 0.53 for holes (root mean square), with the largest misses on wide gaps. Their differences between two substrates under one metal beat predicting none, though for electrons only narrowly without the gaps of over 5 eV, but those between two metals on one substrate didn't: they were 0.44 eV off against 0.38, though 70% of those measured at 0.2 eV or more had the right sign. The works were compared with those of 62 pairs, mostly from liquid drops on ceramics or glass and then raised by 28% (the median by which the solid metals' calculated surface energies exceed their liquids' measured surface tensions), and were 0.76 J/m² too high on average, most of all on nitrides, SiC and diamond, and their differences were worse than predicting none (1.04 against 0.54 J/m²). The dipole is unchecked. Where two metals' barriers were calculated to differ by 0.65 eV or more, the measured difference was typically a third of that, so a ranking of metals is the calculation's, and may not hold in real contacts. The 25 electron barriers that were calculated at 0.6 eV or less, with 1.5 eV or more for holes, were 0.5 eV too low on average. About a fifth of the library was added after this comparison: most of its magnets, ordered alloys and semimetals, every crystal of over 24 atoms, and those with Pr, Nd or a noble gas. Eleven electron barriers with those metals, seven of them Cr's, were then 0.77 eV off, or 0.43 without Cr on BN, which was 2.2 eV too low. Three more were stopped unfinished.", "properties": {"electron barrier": {"bar": "missed, with an error in a change of substrate of 0.63 eV, against a bar of 0.40 and 1.31 for predicting no change", "least_change_taken_as_resolved": "0.65 eV"}, "hole barrier": {"bar": "missed, with an error in a change of substrate of 0.80 eV, against a bar of 0.40 and 1.71 for predicting no change", "least_change_taken_as_resolved": "0.8 eV"}}, "failed": {"a barrier's change between two metals on one substrate": "an error of 0.44 eV, against a bar of 0.40 and 0.38 for predicting no change", "work of separation": "an error in a change of 1.04 J/m², against a bar of 0.45 and 0.54 for predicting no change"}}, "known_limit": "Against measurements of liquid metals on crystals with a gap, this method's works of separation did worse than predicting no change. They are those of ideal, clean faces, and can be many times the measured ones, above all on diamond, SiC and nitrides.", "warnings": ["Nothing tests how far the two crystals would react in time, or whether this interface could be grown. Other faces, endings or oxygen contents can give very different values."], "caution": "Some of these results are doubtful; see the notes after them.", "substrate": {"formula": "InVO4", "space_group": "Cmcm", "lattice_lengths_A": [5.751, 8.446, 6.621], "face": "(001)", "cells_in_the_ending": 2, "outer_planes_before_relaxing": "InO₂, V₂O₄ at 1.7 Å", "on_the_relaxed_bare_face": "each element's outermost atom lies at a depth of 0.0 Å for O, 0.4 Å for In and 1.6 Å for V", "hse06_gap_eV": 4.65, "r2scan_rvv10_gap_without_spin_orbit_coupling_eV": 3.53, "spin_orbit_coupling_included": true, "bare_ionisation_energy_eV": 7.87, "bare_electron_affinity_eV": 3.23}, "film": {"formula": "MgPd", "space_group": "Pm-3m", "lattice_lengths_A": [3.142, 3.142, 3.142], "face": "(110)", "cells_in_the_ending": 1, "outer_planes_before_relaxing": "MgPd, MgPd at 2.2 Å", "on_the_relaxed_bare_face": "each element's outermost atom lies at a depth of 0.0 Å for Mg and 0.2 Å for Pd", "note": "The lattice lengths are the unstrained crystal's, and the bare levels the strained film's.", "bare_work_function_eV": 4.24}, "fit": "7 cells of MgPd(110) on 4 of InVO₄(001), with [2-2-1] along [3-10], in 97.2 Å² and 228 atoms; the film is strained by +2.6% and −3.1% in the plane and +1.0% along its normal", "values": {"electron_barrier_eV": 0.99, "hole_barrier_eV": 3.66, "work_of_separation_J_per_m2": 1.88, "shortest_distance_across_A": 1.98, "interface_dipole_eV": 0.02}, "standard_errors": {}, "definitions": {"electron_barrier_eV": "The substrate's conduction edge less the Fermi level.", "hole_barrier_eV": "The Fermi level less the substrate's valence edge.", "work_of_separation_J_per_m2": "The energy to part the interface into two relaxed slabs, with the film still strained.", "shortest_distance_across_A": "The shortest distance between an atom of the substrate and one of the film.", "interface_dipole_eV": "How far joining raises the film's levels against the substrate's, from where a common vacuum level puts them."}, "search": ["the learned potential PET-MAD, with D3's dispersion, relaxed 32 placings, and has a work of separation of 1.96 J/m² for this one", "InVO₄(001) is made neutral by a partly filled outer plane, and ends, before relaxing and in 2 cells of its face, in InO₂, V₂O₄ at 1.7 Å", "MgPd ends, before relaxing and in one cell of its face, in MgPd, MgPd at 2.2 Å"], "other_endings": [], "bonding": "shortest distance across 1.98 Å (Mg–O, the film's atom first); contacts within 1.17 times their covalent radii and 0.7 Å of both atoms' shortest: Mg–O 8.2 per nm² at 1.98–2.13 Å, Pd–In 4.1 per nm² at 2.57–2.86 Å", "structure": {"cell_A": [[-8.346, -4.754, 0.0], [3.745, -9.507, 0.0], [0.0, 0.0, 46.08]], "symbols": "In O O V O O V O O O O In In O O V O O V O O O O In In O O V O O V O O O O In In O O V O O V O O O O In In O O V O O V O O O O In In O O V O O V O O O O In In O O V O O V O O O O In In O O V O O V O O O O In In O O V O O V O O O O In In O O V O O V O O O O In In O O V O O V O O O O In In O O V O O V O O O O In Mg Pd Mg Pd Mg Pd Mg Pd Mg Pd Mg Pd Mg Pd Mg Pd Mg Pd Mg Pd Mg Pd Mg Pd Mg Pd Mg Pd Mg Pd Mg Pd Mg Pd Mg Pd Mg Pd Mg Pd Mg Pd Mg Pd Mg Pd Mg Pd Mg Pd Mg Pd Mg Pd Mg Pd Mg Pd Mg Pd Mg Pd Mg Pd Mg Pd Mg Pd Mg Pd Mg Pd Mg Pd Mg Pd Mg Pd Mg Pd Mg Pd Mg Pd", "substrate_atoms": 144, "positions_from_the_learned_potential_A": [[-6.3, -9.05, 7.0], [0.22, -3.48, 6.75], [-6.26, -3.8, 6.57], [-0.58, -2.94, 8.21], [-2.16, -3.46, 8.32], [-0.39, -1.13, 8.24], [-4.04, -7.77, 8.17], [-5.65, -8.04, 8.82], [-3.71, -6.13, 8.2], [0.13, -3.56, 9.57], [-4.89, -3.78, 9.21], [1.83, -4.74, 10.1], [-3.16, -4.76, 9.77], [-1.47, -5.92, 10.25], [-6.63, -5.89, 10.31], [-2.61, -1.74, 11.62], [-0.96, -1.08, 11.66], [-2.66, -3.5, 11.57], [-5.8, -6.44, 11.63], [-4.17, -5.76, 11.56], [-5.85, -8.22, 11.7], [-1.49, -5.94, 13.0], [-6.6, -5.94, 13.0], [1.87, -4.75, 13.28], [-3.24, -4.75, 13.28], [0.13, -3.56, 13.57], [-4.98, -3.56, 13.57], [-0.66, -3.03, 14.94], [-2.3, -3.7, 14.94], [-0.64, -1.26, 14.94], [-3.89, -7.78, 14.94], [-5.53, -8.45, 14.94], [-3.87, -6.01, 14.94], [0.13, -3.56, 16.31], [-4.98, -3.56, 16.31], [1.87, -4.75, 16.59], [-3.24, -4.75, 16.59], [-1.49, -5.94, 16.88], [-6.6, -5.94, 16.88], [-2.58, -1.72, 18.25], [-0.94, -1.05, 18.25], [-2.6, -3.49, 18.25], [-5.82, -6.48, 18.25], [-4.18, -5.81, 18.25], [-5.84, -8.25, 18.25], [-1.49, -5.94, 19.62], [-6.6, -5.94, 19.62], [1.87, -4.75, 19.9], [-3.24, -4.75, 19.9], [0.13, -3.56, 20.19], [-4.98, -3.56, 20.19], [-0.65, -3.04, 21.55], [-2.29, -3.71, 21.58], [-0.65, -1.27, 21.58], [-3.85, -7.77, 21.57], [-5.49, -8.46, 21.56], [-3.82, -6.01, 21.62], [0.13, -3.6, 22.92], [-5.0, -3.55, 22.95], [-6.46, -9.51, 23.14], [-3.23, -4.66, 23.28], [-1.52, -5.85, 23.7], [-6.71, -6.08, 23.43], [-2.6, -1.76, 24.97], [-1.07, -0.98, 24.96], [-2.5, -3.47, 24.92], [-5.87, -6.6, 24.75], [-4.44, -5.62, 24.84], [-5.69, -8.33, 24.8], [-1.17, -6.08, 26.52], [-6.73, -6.14, 26.16], [-5.68, -4.08, 26.14], [-4.43, -13.8, 7.0], [2.09, -8.24, 6.75], [-4.39, -8.55, 6.57], [1.29, -7.69, 8.21], [-0.28, -8.21, 8.32], [1.48, -5.88, 8.24], [-2.17, -12.52, 8.17], [-3.78, -12.8, 8.82], [-1.84, -10.89, 8.2], [2.0, -8.32, 9.57], [-3.01, -8.54, 9.21], [3.71, -9.49, 10.1], [-1.28, -9.52, 9.77], [0.4, -10.68, 10.25], [-4.76, -10.64, 10.31], [-0.74, -6.5, 11.62], [0.91, -5.83, 11.66], [-0.79, -8.25, 11.57], [-3.93, -11.2, 11.63], [-2.3, -10.51, 11.56], [-3.98, -12.98, 11.7], [0.38, -10.7, 13.0], [-4.73, -10.7, 13.0], [0.0, 0.0, 13.28], [-1.36, -9.51, 13.28], [2.0, -8.32, 13.57], [-3.11, -8.32, 13.57], [1.22, -7.78, 14.94], [-0.42, -8.45, 14.94], [1.24, -6.01, 14.94], [-2.02, -12.54, 14.94], [-3.66, -13.21, 14.94], [-2.0, -10.77, 14.94], [2.0, -8.32, 16.31], [-3.11, -8.32, 16.31], [0.0, 0.0, 16.59], [-1.36, -9.51, 16.59], [0.38, -10.7, 16.88], [-4.73, -10.7, 16.88], [-0.71, -6.48, 18.25], [0.93, -5.81, 18.25], [-0.73, -8.25, 18.25], [-3.94, -11.23, 18.25], [-2.3, -10.56, 18.25], [-3.96, -13.0, 18.25], [0.38, -10.7, 19.62], [-4.73, -10.7, 19.62], [0.0, 0.0, 19.9], [-1.36, -9.51, 19.9], [2.0, -8.32, 20.19], [-3.11, -8.32, 20.19], [1.24, -7.79, 21.55], [-0.4, -8.45, 21.54], [1.25, -6.02, 21.55], [-2.04, -12.57, 21.55], [-3.66, -13.25, 21.61], [-2.01, -10.79, 21.54], [2.02, -8.31, 22.93], [-3.05, -8.32, 22.93], [-0.07, -0.05, 23.31], [-1.31, -9.53, 23.12], [0.33, -10.74, 23.61], [-4.75, -10.74, 23.61], [-0.59, -6.42, 24.92], [1.02, -5.75, 24.87], [-0.59, -8.17, 24.74], [-3.85, -11.22, 24.89], [-2.28, -10.48, 24.82], [-3.68, -12.96, 24.82], [0.19, -10.9, 26.42], [-4.51, -10.61, 26.4], [-1.38, -9.24, 26.4], [-1.29, -8.46, 39.51], [1.36, -7.78, 39.32], [0.23, -6.76, 37.2], [-0.16, -9.48, 37.22], [-1.29, -8.46, 34.98], [1.36, -7.78, 34.98], [0.2, -6.76, 32.73], [-0.16, -9.48, 32.78], [-1.39, -8.43, 30.65], [1.31, -7.81, 30.52], [-0.02, -6.76, 28.12], [-0.17, -9.36, 28.68], [-4.33, -11.85, 39.51], [-1.68, -11.18, 39.32], [-2.81, -10.16, 37.2], [-3.2, -12.88, 37.22], [-4.33, -11.86, 34.98], [-1.68, -11.18, 34.98], [-2.82, -10.17, 32.73], [-3.2, -12.88, 32.79], [-4.36, -11.88, 30.59], [-1.7, -11.16, 30.44], [-3.38, -10.23, 28.16], [-3.17, -12.94, 28.48], [0.97, -10.49, 39.51], [-0.12, -0.31, 39.32], [2.49, -8.8, 37.2], [-1.64, -2.01, 37.22], [0.97, -10.5, 34.98], [-0.12, -0.31, 34.98], [2.5, -8.82, 32.72], [-1.62, -2.02, 32.8], [1.02, -10.55, 30.62], [-0.06, -0.34, 30.41], [2.47, -8.94, 28.16], [-1.52, -2.1, 28.51], [-5.82, -4.38, 39.51], [-3.16, -3.71, 39.32], [-4.29, -2.69, 37.2], [-4.68, -5.41, 37.22], [-5.82, -4.39, 34.98], [-3.16, -3.71, 34.98], [-4.29, -2.69, 32.69], [-4.67, -5.41, 32.78], [-5.77, -4.38, 30.59], [-3.12, -3.71, 30.38], [-4.18, -2.46, 28.06], [-4.59, -5.21, 28.43], [-0.51, -3.02, 39.51], [-6.21, -7.1, 39.32], [-7.34, -6.08, 37.2], [0.62, -4.05, 37.22], [-0.51, -3.03, 34.98], [-6.2, -7.1, 34.98], [-7.32, -6.09, 32.71], [0.62, -4.06, 32.8], [-0.47, -3.04, 30.61], [-6.16, -7.1, 30.44], [-7.21, -6.3, 28.05], [0.59, -4.14, 28.49], [-3.55, -6.42, 39.51], [-0.9, -5.74, 39.32], [-2.03, -4.73, 37.2], [-2.42, -7.44, 37.22], [-3.55, -6.42, 34.98], [-0.9, -5.75, 34.98], [-2.05, -4.72, 32.71], [-2.46, -7.42, 32.81], [-3.57, -6.42, 30.51], [-0.97, -5.74, 30.46], [-2.04, -4.7, 27.67], [-2.58, -7.66, 28.42], [1.75, -5.06, 39.51], [-3.94, -9.14, 39.32], [-5.07, -8.12, 37.2], [-5.46, -10.84, 37.22], [1.75, -5.07, 34.98], [-3.94, -9.14, 34.98], [-5.09, -8.12, 32.74], [-5.48, -10.85, 32.78], [1.73, -5.07, 30.6], [-4.01, -9.15, 30.52], [-6.23, -9.55, 26.27], [-5.8, -11.08, 28.5]], "relaxed_positions_A": [[-6.3, -9.05, 7.0], [0.22, -3.48, 6.75], [-6.26, -3.8, 6.57], [-0.58, -2.94, 8.21], [-2.16, -3.46, 8.32], [-0.39, -1.13, 8.24], [-4.04, -7.77, 8.17], [-5.65, -8.04, 8.82], [-3.71, -6.13, 8.2], [0.13, -3.56, 9.57], [-4.89, -3.78, 9.21], [1.83, -4.74, 10.1], [-3.16, -4.76, 9.77], [-1.47, -5.92, 10.25], [-6.63, -5.89, 10.31], [-2.61, -1.74, 11.62], [-0.96, -1.08, 11.66], [-2.66, -3.5, 11.57], [-5.8, -6.44, 11.63], [-4.17, -5.76, 11.56], [-5.85, -8.22, 11.7], [-1.49, -5.94, 13.0], [-6.6, -5.94, 13.0], [1.87, -4.75, 13.28], [-3.24, -4.75, 13.28], [0.13, -3.56, 13.57], [-4.98, -3.56, 13.57], [-0.66, -3.03, 14.94], [-2.3, -3.7, 14.94], [-0.64, -1.26, 14.94], [-3.89, -7.78, 14.94], [-5.53, -8.45, 14.94], [-3.87, -6.01, 14.94], [0.13, -3.56, 16.31], [-4.98, -3.56, 16.31], [1.87, -4.75, 16.59], [-3.24, -4.75, 16.59], [-1.49, -5.94, 16.88], [-6.6, -5.94, 16.88], [-2.58, -1.72, 18.25], [-0.94, -1.05, 18.25], [-2.6, -3.49, 18.25], [-5.82, -6.48, 18.25], [-4.18, -5.81, 18.25], [-5.84, -8.25, 18.25], [-1.49, -5.94, 19.62], [-6.6, -5.94, 19.62], [1.87, -4.75, 19.9], [-3.24, -4.75, 19.9], [0.13, -3.56, 20.19], [-4.98, -3.56, 20.19], [-0.67, -3.03, 21.55], [-2.3, -3.7, 21.55], [-0.65, -1.26, 21.57], [-3.87, -7.77, 21.56], [-5.51, -8.45, 21.54], [-3.84, -6.0, 21.59], [0.11, -3.59, 22.91], [-5.01, -3.54, 22.93], [-6.47, -9.5, 23.15], [-3.24, -4.69, 23.27], [-1.53, -5.88, 23.64], [-6.71, -6.06, 23.39], [-2.59, -1.77, 24.88], [-1.09, -0.95, 24.92], [-2.43, -3.46, 24.79], [-5.89, -6.59, 24.73], [-4.45, -5.61, 24.82], [-5.71, -8.32, 24.78], [-1.16, -6.1, 26.48], [-6.72, -6.1, 26.13], [-5.72, -4.05, 26.15], [-4.43, -13.8, 7.0], [2.09, -8.24, 6.75], [-4.39, -8.55, 6.57], [1.29, -7.69, 8.21], [-0.28, -8.21, 8.32], [1.48, -5.88, 8.24], [-2.17, -12.52, 8.17], [-3.78, -12.8, 8.82], [-1.84, -10.89, 8.2], [2.0, -8.32, 9.57], [-3.01, -8.54, 9.21], [3.71, -9.49, 10.1], [-1.28, -9.52, 9.77], [0.4, -10.68, 10.25], [-4.76, -10.64, 10.31], [-0.74, -6.5, 11.62], [0.91, -5.83, 11.66], [-0.79, -8.25, 11.57], [-3.93, -11.2, 11.63], [-2.3, -10.51, 11.56], [-3.98, -12.98, 11.7], [0.38, -10.7, 13.0], [-4.73, -10.7, 13.0], [0.0, 0.0, 13.28], [-1.36, -9.51, 13.28], [2.0, -8.32, 13.57], [-3.11, -8.32, 13.57], [1.22, -7.78, 14.94], [-0.42, -8.45, 14.94], [1.24, -6.01, 14.94], [-2.02, -12.54, 14.94], [-3.66, -13.21, 14.94], [-2.0, -10.77, 14.94], [2.0, -8.32, 16.31], [-3.11, -8.32, 16.31], [0.0, 0.0, 16.59], [-1.36, -9.51, 16.59], [0.38, -10.7, 16.88], [-4.73, -10.7, 16.88], [-0.71, -6.48, 18.25], [0.93, -5.81, 18.25], [-0.73, -8.25, 18.25], [-3.94, -11.23, 18.25], [-2.3, -10.56, 18.25], [-3.96, -13.0, 18.25], [0.38, -10.7, 19.62], [-4.73, -10.7, 19.62], [0.0, 0.0, 19.9], [-1.36, -9.51, 19.9], [2.0, -8.32, 20.19], [-3.11, -8.32, 20.19], [1.23, -7.78, 21.55], [-0.41, -8.43, 21.51], [1.24, -6.01, 21.54], [-2.04, -12.55, 21.55], [-3.67, -13.23, 21.58], [-2.02, -10.77, 21.53], [2.01, -8.29, 22.92], [-3.07, -8.31, 22.91], [-0.05, -0.02, 23.31], [-1.3, -9.5, 23.12], [0.34, -10.74, 23.52], [-4.75, -10.72, 23.52], [-0.59, -6.43, 24.88], [1.02, -5.76, 24.85], [-0.56, -8.18, 24.72], [-3.86, -11.18, 24.83], [-2.28, -10.46, 24.77], [-3.67, -12.93, 24.79], [0.14, -10.99, 26.31], [-4.48, -10.55, 26.33], [-1.33, -9.28, 26.38], [-1.28, -8.45, 39.56], [1.37, -7.77, 39.37], [0.24, -6.76, 37.25], [-0.15, -9.47, 37.27], [-1.28, -8.46, 35.03], [1.37, -7.78, 35.03], [0.21, -6.77, 32.76], [-0.16, -9.49, 32.81], [-1.41, -8.45, 30.68], [1.28, -7.84, 30.54], [-0.01, -6.78, 28.1], [-0.2, -9.37, 28.69], [-4.32, -11.85, 39.56], [-1.67, -11.17, 39.37], [-2.8, -10.15, 37.25], [-3.19, -12.87, 37.27], [-4.32, -11.85, 35.03], [-1.67, -11.17, 35.03], [-2.83, -10.18, 32.75], [-3.19, -12.89, 32.81], [-4.36, -11.9, 30.6], [-1.71, -11.18, 30.45], [-3.39, -10.28, 28.14], [-3.19, -12.97, 28.49], [0.98, -10.49, 39.56], [-0.11, -0.3, 39.37], [2.51, -8.79, 37.25], [-1.63, -2.0, 37.27], [0.98, -10.49, 35.03], [-0.11, -0.31, 35.03], [2.51, -8.83, 32.74], [-1.62, -2.02, 32.82], [1.01, -10.56, 30.61], [-0.06, -0.36, 30.42], [2.46, -8.96, 28.16], [-1.49, -2.14, 28.51], [-5.8, -4.38, 39.56], [-3.15, -3.7, 39.37], [-4.28, -2.68, 37.25], [-4.67, -5.4, 37.27], [-5.8, -4.38, 35.03], [-3.15, -3.7, 35.03], [-4.28, -2.7, 32.72], [-4.66, -5.42, 32.82], [-5.77, -4.4, 30.61], [-3.11, -3.73, 30.39], [-4.14, -2.46, 28.05], [-4.59, -5.2, 28.42], [-0.5, -3.02, 39.56], [-6.19, -7.09, 39.37], [-7.32, -6.08, 37.25], [0.63, -4.04, 37.27], [-0.5, -3.02, 35.03], [-6.19, -7.1, 35.03], [-7.31, -6.09, 32.73], [0.62, -4.06, 32.83], [-0.47, -3.06, 30.63], [-6.17, -7.12, 30.46], [-7.21, -6.32, 28.03], [0.6, -4.17, 28.49], [-3.54, -6.41, 39.56], [-0.89, -5.74, 39.37], [-2.02, -4.72, 37.25], [-2.41, -7.44, 37.27], [-3.54, -6.42, 35.03], [-0.89, -5.74, 35.03], [-2.04, -4.73, 32.73], [-2.46, -7.43, 32.85], [-3.58, -6.45, 30.51], [-0.97, -5.77, 30.45], [-2.02, -4.74, 27.69], [-2.56, -7.71, 28.43], [1.76, -5.05, 39.56], [-3.93, -9.13, 39.37], [-5.06, -8.11, 37.25], [-5.45, -10.83, 37.27], [1.76, -5.06, 35.03], [-3.93, -9.13, 35.03], [-5.09, -8.13, 32.76], [-5.48, -10.87, 32.81], [1.72, -5.09, 30.62], [-4.02, -9.17, 30.52], [-6.24, -9.55, 26.28], [-5.81, -11.08, 28.53]], "largest_force_eV_per_A": 0.02}, "notes_on_the_results": {"warnings": ["InVO₄'s bare levels, and so the dipole, are those of its partly filled plane, and may be far from a real surface's. So may the line-up, where the crystals hardly bond.", "The joined cell has rearranged, moving an atom of In in InVO₄ by 2.6 Å and an atom of Mg in MgPd by 2.7 Å, and another search could end elsewhere.", "The crystals have begun to react or mix, and the values include that. These atoms have lost at least half of their shortest bonds to their own crystal, and are bonded to the other: 1 Mg of MgPd (from Pd to O).", "Alone, the slab of InVO₄ has rearranged, moving an atom of O by 1.3 Å. Its bare levels are that slab's, and the work is measured against it."]}, "run_times": ["structure search with the learned potential PET-MAD and D3 (228 atoms): 565 s on 16 vCPUs (AMD EPYC).", "r²SCAN+rVV10 potentials and edges of a bulk crystal in our DFT code (12 atoms): 9 s on 16 vCPUs (AMD EPYC).", "HSE06 band edges of a bulk crystal in our DFT code (12 atoms): 11 s on 16 vCPUs (Intel Xeon).", "r²SCAN+rVV10 relaxation of a slab in our DFT code, 3 runs (84 to 228 atoms): 75 to 1,243 s each on 16 vCPUs (Intel Xeon).", "r²SCAN+rVV10 single point of a slab in our DFT code (228 atoms): 624 s on 60 vCPUs (Intel Xeon).", "r²SCAN+rVV10 single point of a slab in our DFT code, 2 runs (84 to 144 atoms): 192 to 619 s each on 16 vCPUs (Intel Xeon)."]}